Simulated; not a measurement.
{"formula": "RaCu2O4", "space_group": "I4_1/a", "property": "effective masses", "method": {"name": "r²SCAN without spin–orbit coupling or phonons, as the bare bands' conductivity masses, averaged over each edge's carriers at 300 K", "program": "The DFT code and BoltzTraP2 26.3.1"}, "notes": ["A carrier's mass is the harmonic mean over directions.", "The distance to the next band is the least at one k-point, among the states within 0.1 eV of the edge.", "Spin–orbit coupling on its heavy atoms can change the masses markedly.", "Coordinates of k are in the reciprocal axes of the conventional cell.", "The remaining notes are on the crystal's structure and ground state.", "Nearly all the compounds of Ra from which the hull is built are copies of like elements' compounds, so a missing competing phase is likelier than usual.", "In our tests on oxides and fluorides of Cu or Ag that is beyond divalent, the gap in r²SCAN was typically 45 to 65% narrower than HSE06's, which may itself be too wide."], "caution": "Some of these results are doubtful; see the notes after them.", "values": {"electron_mass_mₑ": 9.1, "electron_masses_by_direction_mₑ": {"in the ab plane": 7.7, "along c": 15}, "electron_density_of_states_mass_mₑ": 22, "effective_density_of_conduction_states_at_300_K_per_cm3": 2.5e+21, "conduction_bottom_at": "near k = (0.47, 0.22, 0.13)", "distance_to_the_next_conduction_band_eV": 0.0, "hole_mass_mₑ": 5.5, "hole_masses_by_direction_mₑ": {"in the ab plane": 4.9, "along c": 7.4}, "hole_density_of_states_mass_mₑ": 17, "effective_density_of_valence_states_at_300_K_per_cm3": 1.8e+21, "valence_top_at": "near k = (0.32, 0.62, 0.04)", "distance_to_the_next_valence_band_eV": 0.0}, "structure": {"origin_choice": 2, "cell": {"a": 6.422, "c": 9.45}, "sites": [["Ra", "4a", 0, 0.25, 0.125], ["Cu", "8d", 0, 0, 0.5], ["O", "16f", 0.1496, 0.013, 0.6654]], "relaxed_in": "r²SCAN", "starting_structure": "a guess, made by putting other elements into another crystal's structure, with its cell estimated from like compounds, by learned potentials and a fit to DFT's volumes"}, "ground_state": {"method": "r²SCAN", "program": "dft", "energy_above_hull_meV_per_atom": 0, "magnetic_order": "none"}, "notes_on_the_results": {"notes": ["HSE06 puts the conduction bottom near k = (0.4, 0.4, 0), so the electrons' masses may differ from these.", "HSE06 puts the valence top near k = (0.4, 0, 0), so the holes' masses may differ from these.", "With spin–orbit coupling the valence top is at Γ, so the holes' masses may differ from these.", "The gap of these bands, 0.93 eV, is well under HSE06's with spin–orbit coupling, 2.08, but HSE06 can overstate the gaps of such compounds, so either may be the nearer."], "on_the_method": {"known_error": "We have no test on bands as narrow as its electrons' and holes', whose masses depend strongly on the functional, and whose real carriers often hop as small polarons."}}, "run_times": {"this_property": ["r²SCAN single point with band energies, 3 runs (14 atoms, 5×5×5 k-mesh): from 17 s (bands at 2 k-points) to 38 s (bands at 44 k-points) on 4 vCPUs (Intel Xeon), summing to 91 s.", "r²SCAN single point with band energies, 4 runs (14 atoms, 5×5×5 k-mesh): from 12 s to 35 s (both of those: bands at 320 k-points) on 16 vCPUs, summing to 1.8 min.", "BoltzTraP2, band interpolation and Boltzmann transport (14 atoms, 7 bands, 609 irreducible k-points): 25 s on 4 vCPUs (AMD EPYC).", "Together these used 37 vCPU-minutes."]}}